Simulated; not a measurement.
{"material": "Fm-3m LaP(100) on Fddd SrN₆(001)", "family": "junctions of semiconductors and insulators", "design": {"substrate": "SrN6", "film": "LaP", "fit": 1}, "method": "One abrupt interface between two stoichiometric slabs in vacuum, at 0 K, with the film strained to the substrate. Indices are on the axes of each space group's standard setting. Each crystal was relaxed beforehand in r²SCAN+rVV10 in VASP. The learned potential PET-MAD ranked its faces and endings, and with D3 chose the arrangement, and but for magnetic metals and some other magnets set the film's thinning and inner displacements and each slab's far face, which DFT holds as they are. r²SCAN+rVV10 in our DFT code (PAW, 480 eV, dipole correction) relaxed up to 6 Å on each side of the interface, and the same atoms of each slab alone, for up to three pairs of endings. The values are those of the pair with the highest work of separation less the cost of its two cuts, which is the potential's less what the bare slabs gain in DFT. Band edges are those of the unstrained bulk crystals in HSE06, plus any spin–orbit shift from r²SCAN in VASP, lined up by the atoms' potentials in each slab's middle, and followed to the interface along any field there.", "check_against_measurements": {"summary": "The valence offsets were compared with published measurements on 103 pairs, whatever face was measured, and the conduction offsets on 40, many of them derived from measured gaps. They were 0.91 and 0.93 eV off (root mean square). Half of the valence offsets were within 0.38 eV, but 19 missed by over 1 eV, and the worst by 3.9 eV. Sorted afterwards, those with a face that is said to be made neutral by a partly filled plane, or with a warning of a field, did no better than predicting no change, and those with a gap of over 6 eV were about 1.2 eV off. The work and the dipole are unchecked. About a fifth of the library was added after this comparison: most of its magnets, ordered alloys and semimetals, every crystal of over 24 atoms, and those with Pr, Nd or a noble gas.", "properties": {"valence offset": {"bar": "missed, with a mean error in a change of 0.92 eV, against a bar of 0.35 and 1.76 for predicting no change", "least_change_taken_as_resolved": "0.95 eV"}, "conduction offset": {"bar": "missed, with a mean error in a change of 0.70 eV, against a bar of 0.35 and 1.42 for predicting no change", "least_change_taken_as_resolved": "0.95 eV"}}}, "known_limit": "Our DFT code often warns that a k-mesh, which is shifted off Γ, lacks the crystal's symmetry. For 107 bulk crystals with that warning, the HSE06 gaps were within 0.1 eV of VASP's. Its effect on the slabs is untested.", "warnings": ["Nothing tests how far the two crystals would react in time, or whether this interface could be grown. Other faces, endings or oxygen contents can give very different values."], "caution": "Some of these results are doubtful; see the notes after them.", "substrate": {"formula": "SrN6", "space_group": "Fddd", "lattice_lengths_A": [6.105, 11.567, 11.611], "face": "(001)", "cells_in_the_ending": 1, "outer_planes_before_relaxing": "N₃, Sr at 1.5 Å, N₆ at 2.9 Å (the cut goes through a plane of N₆, and leaves it partly filled, with N₃)", "on_the_relaxed_bare_face": "each element's outermost atom lies at a depth of 0.0 Å for N and 1.4 Å for Sr", "hse06_gap_eV": 4.91, "r2scan_rvv10_gap_without_spin_orbit_coupling_eV": 4.04, "spin_orbit_coupling_included": true, "bare_ionisation_energy_eV": 7.55, "bare_electron_affinity_eV": 2.64}, "film": {"formula": "LaP", "space_group": "Fm-3m", "lattice_lengths_A": [6.05, 6.05, 6.05], "face": "(100)", "cells_in_the_ending": 1, "outer_planes_before_relaxing": "LaP, LaP at 3.0 Å", "on_the_relaxed_bare_face": "each element's outermost atom lies at a depth of 0.0 Å for P and 0.0 Å for La", "note": "The lattice lengths are the unstrained crystal's, and the bare levels the strained film's.", "hse06_gap_eV": 0.07, "r2scan_rvv10_gap_without_spin_orbit_coupling_eV": 0.05, "spin_orbit_coupling_included": true, "bare_ionisation_energy_eV": 3.79, "bare_electron_affinity_eV": 3.71}, "fit": "4 cells of LaP(100) on 2 of SrN₆(001), with [001] along [100], in 70.6 Å² and 162 atoms; the film is strained by +0.9% and −4.4% in the plane and +0.8% along its normal", "values": {"valence_offset_eV": 3.29, "conduction_offset_eV": -1.55, "work_of_separation_J_per_m2": 0.51, "shortest_distance_across_A": 2.74, "interface_dipole_eV": -0.48, "alignment": "straddling (type I), with the lower conduction edge in LaP and the higher valence edge in LaP"}, "standard_errors": {"work_of_separation_J_per_m2": 0.02, "valence_offset_eV": 0.22, "conduction_offset_eV": 0.22, "interface_dipole_eV": 0.02, "shortest_distance_across_A": 0.01}, "definitions": {"valence_offset_eV": "The film's valence edge less the substrate's.", "conduction_offset_eV": "The film's conduction edge less the substrate's.", "work_of_separation_J_per_m2": "The energy to part the interface into two relaxed slabs, with the film still strained.", "shortest_distance_across_A": "The shortest distance between an atom of the substrate and one of the film.", "interface_dipole_eV": "How far joining raises the film's levels against the substrate's, from where a common vacuum level puts them.", "standard_errors": "Rough allowances for tied endings, a field in a slab, charge in r²SCAN's bands or a semimetal's gap on the k-mesh. They aren't statistical, and leave out the method's own error."}, "search": ["the learned potential PET-MAD, with D3's dispersion, relaxed 32 placings of 2 pairs of endings, and has a work of separation of 0.58 J/m² for this one", "SrN₆ ends, before relaxing and in one cell of its face, in N₃, Sr at 1.5 Å, N₆ at 2.9 Å (the cut goes through a plane of N₆, and leaves it partly filled, with N₃)", "LaP ends, before relaxing and in one cell of its face, in LaP, LaP at 3.0 Å"], "other_endings": ["in the same DFT with SrN₆ ending in another arrangement of the same planes, which ranks 0.01 J/m² behind: valence offset +3.74 eV, conduction offset −1.10 eV, dipole −0.53 eV and work of separation 0.46 J/m², with a bare ionisation energy of 8.05 eV for SrN₆ and La–N nearest across (its joined cell's furthest atom, of N, moved 1.72 Å; less sure, for a rearranged joined cell)", "another pair of endings ties with the first, in this ranking or in the potential's alone, so its values could have come first"], "bonding": "shortest distance across 2.74 Å (La–N, the film's atom first); contacts within 1.17 times their covalent radii and 0.7 Å of both atoms' shortest: La–N 5.7 per nm² at 2.74–2.78 Å", "structure": {"cell_A": [[6.105, 0.0, 0.0], [0.0, 11.567, 0.0], [0.0, 0.0, 57.6]], "symbols": "N N N Sr N N N N N N Sr N N N N N N Sr N N N N N N Sr N N N N N N Sr N N N N N N Sr N N N N N N Sr N N N N N N Sr N N N N N N Sr N N N N N N Sr N N N N N N Sr N N N N N N Sr N N N N N N Sr N N N N N N Sr N N N La P La P La P La P La P La P La P La P La P La P La P La P La P La P La P La P La P La P La P La P La P La P La P La P La P La P La P La P La P La P La P La P", "substrate_atoms": 98, "positions_from_the_learned_potential_A": [[2.06, 3.95, 6.85], [0.96, 1.89, 6.89], [1.51, 2.92, 6.88], [6.1, 0.01, 8.3], [2.15, 0.74, 9.71], [0.9, 5.04, 9.71], [3.05, 11.56, 9.73], [4.57, 2.89, 9.72], [5.46, 2.13, 9.76], [3.69, 3.66, 9.73], [1.53, 2.89, 11.2], [5.47, 3.66, 12.63], [3.69, 2.12, 12.63], [4.58, 2.89, 12.65], [6.1, 0.0, 12.65], [2.16, 5.01, 12.67], [0.89, 0.77, 12.67], [3.05, 0.0, 14.1], [5.22, 0.77, 15.54], [3.94, 5.01, 15.54], [6.1, 0.0, 15.55], [1.53, 2.89, 15.55], [2.41, 2.12, 15.57], [0.64, 3.66, 15.57], [4.58, 2.89, 17.0], [2.41, 3.66, 18.44], [0.64, 2.12, 18.44], [1.53, 2.89, 18.46], [3.05, 0.0, 18.46], [5.22, 5.01, 18.47], [3.94, 0.77, 18.47], [6.1, 0.0, 19.91], [2.16, 0.77, 21.34], [0.89, 5.01, 21.34], [3.05, 0.0, 21.36], [4.58, 2.89, 21.36], [5.47, 2.12, 21.38], [3.69, 3.66, 21.38], [1.53, 2.89, 22.73], [5.48, 3.63, 24.15], [3.68, 2.13, 24.16], [4.58, 2.88, 24.16], [0.13, 11.57, 24.41], [2.02, 5.02, 24.47], [1.03, 0.75, 24.47], [3.25, 0.05, 25.62], [4.6, 2.89, 26.92], [5.08, 1.82, 26.94], [4.12, 3.96, 26.92], [5.12, 9.73, 6.85], [4.01, 7.67, 6.89], [4.56, 8.7, 6.88], [3.05, 5.8, 8.3], [5.2, 6.53, 9.71], [3.95, 10.82, 9.71], [6.1, 5.78, 9.73], [1.52, 8.68, 9.72], [2.41, 7.91, 9.76], [0.64, 9.44, 9.73], [4.58, 8.68, 11.2], [2.41, 9.45, 12.63], [0.64, 7.9, 12.63], [1.53, 8.68, 12.65], [3.05, 5.78, 12.65], [5.22, 10.8, 12.67], [3.94, 6.56, 12.67], [6.1, 5.78, 14.1], [2.16, 6.56, 15.54], [0.89, 10.8, 15.54], [3.05, 5.78, 15.55], [4.58, 8.68, 15.55], [5.47, 7.9, 15.57], [3.69, 9.45, 15.57], [1.53, 8.68, 17.0], [5.47, 9.45, 18.44], [3.69, 7.9, 18.44], [4.58, 8.68, 18.46], [6.1, 5.78, 18.46], [2.16, 10.8, 18.47], [0.89, 6.56, 18.47], [3.05, 5.78, 19.91], [5.22, 6.56, 21.34], [3.94, 10.8, 21.34], [6.1, 5.78, 21.36], [1.53, 8.68, 21.36], [2.41, 7.9, 21.38], [0.64, 9.45, 21.38], [4.58, 8.68, 22.76], [2.41, 9.44, 24.33], [0.64, 7.9, 24.33], [1.52, 8.67, 24.34], [2.91, 5.78, 24.4], [5.34, 10.82, 24.37], [3.81, 6.53, 24.36], [5.9, 5.72, 25.6], [4.59, 8.66, 27.08], [5.33, 7.75, 27.11], [3.85, 9.57, 27.1], [3.07, 1.42, 50.7], [0.01, 1.42, 50.75], [0.02, 1.42, 47.74], [3.06, 1.42, 47.77], [3.06, 1.41, 44.74], [0.01, 1.41, 44.74], [0.01, 1.41, 41.69], [3.06, 1.41, 41.69], [3.06, 1.41, 38.64], [0.01, 1.41, 38.64], [0.01, 1.41, 35.59], [3.06, 1.41, 35.59], [3.04, 1.42, 32.52], [6.08, 1.43, 32.55], [6.09, 1.4, 29.47], [2.95, 1.38, 29.53], [3.07, 7.21, 50.7], [0.01, 7.21, 50.75], [0.02, 7.2, 47.74], [3.06, 7.2, 47.77], [3.06, 7.2, 44.74], [0.01, 7.2, 44.74], [0.01, 7.2, 41.69], [3.06, 7.2, 41.69], [3.06, 7.2, 38.64], [0.01, 7.2, 38.64], [0.01, 7.2, 35.59], [3.06, 7.2, 35.59], [3.07, 7.19, 32.6], [6.1, 7.21, 32.62], [0.03, 7.23, 29.64], [3.0, 7.18, 29.7], [0.01, 4.32, 50.7], [3.07, 4.32, 50.75], [3.07, 4.31, 47.74], [0.0, 4.31, 47.77], [0.01, 4.3, 44.74], [3.06, 4.3, 44.74], [3.06, 4.3, 41.69], [0.01, 4.3, 41.69], [0.01, 4.3, 38.64], [3.06, 4.3, 38.64], [3.06, 4.3, 35.59], [0.01, 4.3, 35.59], [0.03, 4.31, 32.52], [3.09, 4.3, 32.55], [3.09, 4.34, 29.47], [0.13, 4.36, 29.54], [0.01, 10.1, 50.7], [3.07, 10.1, 50.75], [3.07, 10.09, 47.74], [0.0, 10.1, 47.77], [0.01, 10.09, 44.74], [3.06, 10.09, 44.74], [3.06, 10.09, 41.69], [0.01, 10.09, 41.69], [0.01, 10.09, 38.64], [3.06, 10.09, 38.64], [3.06, 10.09, 35.59], [0.01, 10.09, 35.59], [0.01, 10.11, 32.6], [3.07, 10.1, 32.62], [3.04, 10.07, 29.64], [0.07, 10.13, 29.7]], "relaxed_positions_A": [[2.06, 3.95, 6.85], [0.96, 1.89, 6.89], [1.51, 2.92, 6.88], [6.1, 0.01, 8.3], [2.15, 0.74, 9.71], [0.9, 5.04, 9.71], [3.05, 11.56, 9.73], [4.57, 2.89, 9.72], [5.46, 2.13, 9.76], [3.69, 3.66, 9.73], [1.53, 2.89, 11.2], [5.47, 3.66, 12.63], [3.69, 2.12, 12.63], [4.58, 2.89, 12.65], [6.1, 0.0, 12.65], [2.16, 5.01, 12.67], [0.89, 0.77, 12.67], [3.05, 0.0, 14.1], [5.22, 0.77, 15.54], [3.94, 5.01, 15.54], [6.1, 0.0, 15.55], [1.53, 2.89, 15.55], [2.41, 2.12, 15.57], [0.64, 3.66, 15.57], [4.58, 2.89, 17.0], [2.41, 3.66, 18.44], [0.64, 2.12, 18.44], [1.53, 2.89, 18.46], [3.05, 0.0, 18.46], [5.22, 5.01, 18.47], [3.94, 0.77, 18.47], [6.1, 0.0, 19.91], [2.16, 0.77, 21.34], [0.89, 5.01, 21.34], [3.05, 0.0, 21.36], [4.58, 2.89, 21.36], [5.47, 2.12, 21.38], [3.69, 3.66, 21.38], [1.53, 2.89, 22.78], [5.46, 3.66, 24.08], [3.7, 2.12, 24.09], [4.58, 2.89, 24.09], [0.09, 11.6, 24.37], [2.07, 4.99, 24.4], [0.99, 0.78, 24.4], [3.19, 0.16, 25.78], [4.59, 2.89, 26.76], [5.14, 1.85, 26.75], [4.04, 3.92, 26.76], [5.12, 9.73, 6.85], [4.01, 7.67, 6.89], [4.56, 8.7, 6.88], [3.05, 5.8, 8.3], [5.2, 6.53, 9.71], [3.95, 10.82, 9.71], [6.1, 5.78, 9.73], [1.52, 8.68, 9.72], [2.41, 7.91, 9.76], [0.64, 9.44, 9.73], [4.58, 8.68, 11.2], [2.41, 9.45, 12.63], [0.64, 7.9, 12.63], [1.53, 8.68, 12.65], [3.05, 5.78, 12.65], [5.22, 10.8, 12.67], [3.94, 6.56, 12.67], [6.1, 5.78, 14.1], [2.16, 6.56, 15.54], [0.89, 10.8, 15.54], [3.05, 5.78, 15.55], [4.58, 8.68, 15.55], [5.47, 7.9, 15.57], [3.69, 9.45, 15.57], [1.53, 8.68, 17.0], [5.47, 9.45, 18.44], [3.69, 7.9, 18.44], [4.58, 8.68, 18.46], [6.1, 5.78, 18.46], [2.16, 10.8, 18.47], [0.89, 6.56, 18.47], [3.05, 5.78, 19.91], [5.22, 6.56, 21.34], [3.94, 10.8, 21.34], [6.1, 5.78, 21.36], [1.53, 8.68, 21.36], [2.41, 7.9, 21.38], [0.64, 9.45, 21.38], [4.58, 8.67, 22.88], [2.38, 9.48, 24.29], [0.68, 7.86, 24.28], [1.53, 8.67, 24.3], [2.97, 5.75, 24.37], [5.28, 10.86, 24.35], [3.88, 6.49, 24.35], [5.98, 5.62, 25.77], [4.59, 8.67, 26.92], [5.35, 7.79, 26.94], [3.82, 9.55, 26.94], [3.07, 1.44, 50.58], [0.01, 1.44, 50.63], [0.01, 1.44, 47.62], [3.06, 1.44, 47.65], [3.06, 1.43, 44.62], [0.01, 1.43, 44.62], [0.01, 1.43, 41.57], [3.06, 1.43, 41.57], [3.06, 1.43, 38.52], [0.01, 1.43, 38.52], [0.01, 1.43, 35.47], [3.06, 1.43, 35.47], [3.05, 1.44, 32.38], [6.09, 1.45, 32.37], [6.1, 1.42, 29.33], [2.97, 1.38, 29.26], [3.07, 7.23, 50.58], [0.01, 7.23, 50.63], [0.01, 7.22, 47.62], [3.06, 7.22, 47.65], [3.06, 7.22, 44.62], [0.01, 7.22, 44.62], [0.01, 7.22, 41.57], [3.06, 7.22, 41.57], [3.06, 7.22, 38.52], [0.01, 7.22, 38.52], [0.01, 7.22, 35.47], [3.06, 7.22, 35.47], [3.06, 7.2, 32.46], [6.1, 7.22, 32.47], [0.02, 7.26, 29.51], [3.02, 7.18, 29.51], [0.01, 4.33, 50.58], [3.07, 4.33, 50.63], [3.07, 4.33, 47.62], [0.0, 4.33, 47.65], [0.01, 4.32, 44.62], [3.06, 4.32, 44.62], [3.06, 4.32, 41.57], [0.01, 4.32, 41.57], [0.01, 4.32, 38.52], [3.06, 4.32, 38.52], [3.06, 4.32, 35.47], [0.01, 4.32, 35.47], [0.01, 4.32, 32.38], [3.08, 4.3, 32.37], [3.07, 4.34, 29.33], [0.09, 4.38, 29.27], [0.01, 10.12, 50.58], [3.07, 10.12, 50.63], [3.07, 10.11, 47.62], [0.0, 10.11, 47.65], [0.01, 10.11, 44.62], [3.06, 10.11, 44.62], [3.06, 10.11, 41.57], [0.01, 10.11, 41.57], [0.01, 10.11, 38.52], [3.06, 10.11, 38.52], [3.06, 10.11, 35.47], [0.01, 10.11, 35.47], [0.0, 10.12, 32.46], [3.07, 10.11, 32.47], [3.04, 10.07, 29.51], [0.05, 10.14, 29.51]], "largest_force_eV_per_A": 0.068}, "notes_on_the_results": {"warnings": ["SrN₆'s bare levels, and so the dipole, are those of its partly filled plane, and may be far from a real surface's. So may the line-up, where the crystals hardly bond.", "r²SCAN all but closes LaP's gap, so its edges are less sure.", "The joined cell has rearranged, moving an atom of N in SrN₆ by 3.4 Å, and another search could end elsewhere."]}, "run_times": ["structure search with the learned potential PET-MAD and D3 (162 atoms): 612 s on 16 vCPUs (AMD EPYC).", "r²SCAN+rVV10 potentials and edges of a bulk crystal in our DFT code, 2 runs (2 to 14 atoms): 5 to 7 s each on 16 vCPUs (AMD EPYC).", "HSE06 band edges of a bulk crystal in our DFT code, 2 runs (2 to 14 atoms): 6 to 13 s each on 16 vCPUs (AMD EPYC).", "r²SCAN+rVV10 relaxation of a slab in our DFT code, 5 runs (64 to 162 atoms): 65 to 1,982 s each on 16 vCPUs (AMD EPYC).", "r²SCAN+rVV10 single point of a slab in our DFT code, 5 runs (64 to 162 atoms): 19 to 153 s each on 16 vCPUs (AMD EPYC)."]}